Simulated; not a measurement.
{"formula": "Ca2Ag9Zn3", "space_group": "C222", "property": "Bader charges", "method": {"name": "r²SCAN, with Bader's analysis of the density", "program": "our DFT code", "known_error": "In our tests on over 100 crystals, our DFT code's and VASP's mean charges of an element differed by 0.01 e in the median, and by about 0.3 e at most, in perchlorates, where our DFT code's match a calculation with all the electrons."}, "notes": ["Sites are numbered by element in the order of the structure's list, and are given only where an element's atoms differ by 0.05 e or more.", "A Bader charge is not an oxidation state: in a salt it's usually smaller, and in an alloy it also counts how the atoms share the space.", "Our own script averages the atoms' charges, and gives any maximum of the density on a bond between two like atoms of a non-metal or metalloid to those atoms.", "Electrons between the atoms, as in an electride, count as an atom's unless the density has a maximum there."], "structure": {"cell": {"a": 5.293, "b": 9.948, "c": 9.92}, "sites": [["Ca", "4k", 0.25, 0.25, 0.2466], ["Ag", "2a", 0, 0, 0], ["Ag", "4k", 0.25, 0.25, 0.5492], ["Ag", "4k", 0.25, 0.25, 0.9426], ["Ag", "8l", 0.2479, 0.4471, 0.7446], ["Zn", "2b", 0, 0.5, 0], ["Zn", "2c", 0.5, 0, 0.5], ["Zn", "2d", 0, 0, 0.5]], "relaxed_in": "r²SCAN", "starting_structure": "a guess, made by putting other elements into another crystal's structure, and relaxing or resizing it with learned potentials"}, "values": {"mean_charges_e": {"Ca": 1.42, "Ag": -0.38, "Zn": 0.19}, "charges_of_unlike_sites_e": {"Ag1": -0.22, "Ag2": -0.42, "Ag3": -0.38, "Ag4": -0.4, "Zn1": 0.23, "Zn2": 0.18, "Zn3": 0.17}, "mean_basin_volumes_Å3": {"Ca": 13.8, "Ag": 20.9, "Zn": 15.1}}, "ground_state": {"method": "r²SCAN", "program": "our DFT code", "energy_above_hull_meV_per_atom": 19, "magnetic_order": "none"}, "run_times": {"this_property": ["Our DFT code, r²SCAN single point with Bader charges (14 atoms, 384 k-points): 28 s on 16 vCPUs (AMD EPYC)."]}}